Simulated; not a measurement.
{"formula": "CaLaO(BO3)", "space_group": "Pnma", "property": "orbital make-up of the electronic states", "method": {"name": "r²SCAN, with Löwdin's projections of the states", "program": "our DFT code", "known_error": "In our tests on 61 crystals, our DFT code and VASP agreed within 0.05 eV on a centre and 1 point on a share nine times in ten, but another choice of orbitals often changes a share by 10 to 60% of itself, and typically moves a centre by 0.1 eV, or by 0.3 for an early metal's d and 0.7 for a metal's p."}, "notes": ["Our DFT code projects the states on free atoms' orbitals, made orthogonal by Löwdin's method, and our own script averages over energy, so counts and shares are approximate.", "A shell's centre is the mean energy of the middle 80% of its filled states, over all its element's atoms, and its marks are the means around their 10% and 90% points. Its count includes its share of the bonds, so a formally empty shell has one too.", "What a shell has below the lowest energy that is counted, as in the 2s bands of N, O and F, is left out, so its count can be short.", "Energies are from the valence-band top, and states are counted down to −12 eV. A shell may have gaps between its marks, so its centre is a mean and needn't be a level. Weight in a distant band can pull a mark far out, and the centre too.", "The shares of the highest filled and the lowest empty state are means over any states that are degenerate with them. Those within 0.3 eV can differ, since a flatter band nearby can outweigh that state.", "The empty d shell of Ca is projected on for the shares, and not for the counts.", "The d shells of Ca and La are wide enough to take in part of the neighbours' states, so their weight in the filled states can be too high.", "The f shell of La is empty in the free atom, so its count is mixed in from other states, and its weight in the filled states depends much on the projection.", "r²SCAN puts the empty f levels of La too low, so their share of the lowest empty states can be too high.", "The remaining notes are on the crystal's structure and ground state.", "The gap in r²SCAN is typically 20 to 30% too narrow, by our tests."], "caution": "Some of these results are doubtful; see the notes after them.", "structure": {"cell": {"a": 10.615, "b": 3.788, "c": 10.026}, "sites": [["Ca", "4c", 0.0764, 0.25, 0.1904], ["La", "4c", 0.1293, 0.25, 0.5802], ["B", "4c", 0.1875, 0.25, 0.872], ["O", "4c", 0.0621, 0.25, 0.8327], ["O", "4c", 0.2179, 0.25, 0.0065], ["O", "4c", 0.2813, 0.25, 0.7746], ["O", "4c", 0.4938, 0.25, 0.1072]], "relaxed_in": "r²SCAN", "starting_structure": "a guess, made by putting other elements into another crystal's structure, and relaxing or resizing it with learned potentials"}, "values": {"filled_shells": {"La 5d": {"electrons_per_atom": 1.1, "centre_eV": -2.12, "lower_mark_eV": -4.5, "upper_mark_eV": -0.8}, "La 4f": {"electrons_per_atom": 0.2, "centre_eV": -1.05, "lower_mark_eV": -3.0, "upper_mark_eV": -0.3}, "B 2p": {"electrons_per_atom": 1.0, "centre_eV": -4.11, "lower_mark_eV": -4.6, "upper_mark_eV": -3.4}, "O 2p": {"electrons_per_atom": 5.0, "centre_eV": -2.11, "lower_mark_eV": -4.8, "upper_mark_eV": -0.5}}, "shares_within_0.3_eV_of_the_valence_band_top_percent": {"O 2p": 92, "La 4f": 2, "La 5d": 2, "Ca 3d": 1, "the rest": 3}, "shares_within_0.3_eV_of_the_conduction_band_bottom_percent": {"Ca 3d": 15, "La 5d": 9, "La 4f": 5, "O 2p": 4, "the rest": 67}, "shares_of_the_highest_filled_state_percent": {"O 2p": 95, "La 4f": 2, "the rest": 3}, "shares_of_the_lowest_empty_state_percent": {"Ca 3d": 14, "La 5d": 4, "La 4f": 3, "O 2p": 2, "the rest": 78}}, "ground_state": {"method": "r²SCAN", "program": "our DFT code", "energy_above_hull_meV_per_atom": 29, "magnetic_order": "none"}, "notes_on_the_results": {"notes": ["The rest of the states lies in shells that aren't named, such as most elements' outer s, or in no orbital, as between the atoms. At the conduction-band bottom it is so large that the named shells are a poor description. Most metals' empty p shells aren't projected on, so their neighbours' counts and shares take in part of that weight."]}, "run_times": {"this_property": ["Our DFT code, r²SCAN single point with density of states, 2 runs (28 atoms, 63 k-points, 540-point k-mesh for the density of states): 48 to 57 s each on 16 vCPUs (AMD EPYC).", "Of these, the runs added for the analysis of the shells (methods run: r²SCAN) used 13 vCPU-minutes.", "Of these, the runs added for the analysis of the band edges (methods run: r²SCAN) used 15 vCPU-minutes.", "A calculation may also rest on runs that weren't added for it."]}}